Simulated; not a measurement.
{"material": "Pnma ZrGe(001) on Pnma MoO₃(100)", "family": "metals on semiconductors and insulators", "design": {"substrate": "MoO3", "film": "ZrGe", "fit": 1}, "method": "One abrupt interface between two stoichiometric slabs in vacuum, at 0 K, with the film strained to the substrate. Indices are on the axes of each space group's standard setting. Each crystal was relaxed beforehand in r²SCAN+rVV10 in VASP. The learned potential PET-MAD ranked its faces and endings, and with D3 chose the arrangement, and but for magnetic metals and some other magnets set the film's thinning and inner displacements and each slab's far face, which DFT holds as they are. r²SCAN+rVV10 in our DFT code (PAW, 480 eV, dipole correction) relaxed up to 6 Å on each side of the interface, and the same atoms of each slab alone, for up to three pairs of endings. The values are those of the pair with the highest work of separation less the cost of its two cuts, which is the potential's less what the bare slabs gain in DFT. Band edges are those of the unstrained bulk crystals in HSE06, plus any spin–orbit shift from r²SCAN in VASP, lined up by the atoms' potentials in each slab's middle, and followed to the interface along any field there.", "check_against_measurements": {"summary": "The barriers were compared with published measurements on 249 pairs, whatever face was measured and with a pair's two barriers related by its measured gap, and were 0.45 eV off for electrons and 0.53 for holes (root mean square), with the largest misses on wide gaps. Their differences between two substrates under one metal beat predicting none, though for electrons only narrowly without the gaps of over 5 eV, but those between two metals on one substrate didn't: they were 0.44 eV off against 0.38, though 70% of those measured at 0.2 eV or more had the right sign. The works were compared with those of 62 pairs, mostly from liquid drops on ceramics or glass and then raised by 28% (the median by which the solid metals' calculated surface energies exceed their liquids' measured surface tensions), and were 0.76 J/m² too high on average, most of all on nitrides, SiC and diamond, and their differences were worse than predicting none (1.04 against 0.54 J/m²). The dipole is unchecked. Where two metals' barriers were calculated to differ by 0.65 eV or more, the measured difference was typically a third of that, so a ranking of metals is the calculation's, and may not hold in real contacts. The 25 electron barriers that were calculated at 0.6 eV or less, with 1.5 eV or more for holes, were 0.5 eV too low on average. About a fifth of the library was added after this comparison: most of its magnets, ordered alloys and semimetals, every crystal of over 24 atoms, and those with Pr, Nd or a noble gas. Eleven electron barriers with those metals, seven of them Cr's, were then 0.77 eV off, or 0.43 without Cr on BN, which was 2.2 eV too low. Three more were stopped unfinished.", "properties": {"electron barrier": {"bar": "missed, with an error in a change of substrate of 0.63 eV, against a bar of 0.40 and 1.31 for predicting no change", "least_change_taken_as_resolved": "0.65 eV"}, "hole barrier": {"bar": "missed, with an error in a change of substrate of 0.80 eV, against a bar of 0.40 and 1.71 for predicting no change", "least_change_taken_as_resolved": "0.8 eV"}}, "failed": {"a barrier's change between two metals on one substrate": "an error of 0.44 eV, against a bar of 0.40 and 0.38 for predicting no change", "work of separation": "an error in a change of 1.04 J/m², against a bar of 0.45 and 0.54 for predicting no change"}}, "known_limit": "Against measurements of liquid metals on crystals with a gap, this method's works of separation did worse than predicting no change. They are those of ideal, clean faces, and can be many times the measured ones, above all on diamond, SiC and nitrides.", "warnings": ["Nothing tests how far the two crystals would react in time, or whether this interface could be grown. Other faces, endings or oxygen contents can give very different values."], "caution": "Some of these results are doubtful; see the notes after them.", "substrate": {"formula": "MoO3", "space_group": "Pnma", "lattice_lengths_A": [13.616, 3.687, 3.901], "face": "(100)", "cells_in_the_ending": 1, "outer_planes_before_relaxing": "O, MoO at 1.8 Å, O at 2.2 Å", "on_the_relaxed_bare_face": "each element's outermost atom lies at a depth of 0.0 Å for O and 1.7 Å for Mo", "hse06_gap_eV": 3.2, "r2scan_rvv10_gap_without_spin_orbit_coupling_eV": 2.25, "spin_orbit_coupling_included": true, "bare_ionisation_energy_eV": 9.57, "bare_electron_affinity_eV": 6.37}, "film": {"formula": "ZrGe", "space_group": "Pnma", "lattice_lengths_A": [7.081, 3.903, 5.399], "face": "(001)", "cells_in_the_ending": 1, "outer_planes_before_relaxing": "ZrGe, ZrGe at 1.2 Å, ZrGe at 2.8 Å", "on_the_relaxed_bare_face": "each element's outermost atom lies at a depth of 0.0 Å for Ge and 0.1 Å for Zr", "note": "The lattice lengths are the unstrained crystal's, and the bare levels the strained film's.", "bare_work_function_eV": 3.85}, "fit": "1 cell of ZrGe(001) on 2 of MoO₃(100), with [010] along [001], in 28.8 Å² and 68 atoms; the film is strained by +4.1% and +0.0% in the plane and −0.8% along its normal", "values": {"electron_barrier_eV": 0.27, "hole_barrier_eV": 2.94, "work_of_separation_J_per_m2": 1.64, "shortest_distance_across_A": 1.93, "interface_dipole_eV": -2.79}, "standard_errors": {"electron_barrier_eV": 0.2, "hole_barrier_eV": 0.2, "interface_dipole_eV": 0.2}, "definitions": {"electron_barrier_eV": "The substrate's conduction edge less the Fermi level.", "hole_barrier_eV": "The Fermi level less the substrate's valence edge.", "work_of_separation_J_per_m2": "The energy to part the interface into two relaxed slabs, with the film still strained.", "shortest_distance_across_A": "The shortest distance between an atom of the substrate and one of the film.", "interface_dipole_eV": "How far joining raises the film's levels against the substrate's, from where a common vacuum level puts them.", "standard_errors": "Rough allowances for tied endings, a field in a slab, charge in r²SCAN's bands or a semimetal's gap on the k-mesh. They aren't statistical, and leave out the method's own error."}, "search": ["the learned potential PET-MAD, with D3's dispersion, relaxed 32 placings, and has a work of separation of 1.81 J/m² for this one", "MoO₃ ends, before relaxing and in one cell of its face, in O, MoO at 1.8 Å, O at 2.2 Å", "ZrGe ends, before relaxing and in one cell of its face, in ZrGe, ZrGe at 1.2 Å, ZrGe at 2.8 Å"], "other_endings": [], "bonding": "shortest distance across 1.93 Å (Zr–O, the film's atom first); contacts within 1.17 times their covalent radii and 0.7 Å of both atoms' shortest: Zr–O 7.0 per nm² at 1.93–2.17 Å", "structure": {"cell_A": [[0.0, 3.901, 0.0], [-7.374, 0.0, 0.0], [0.0, 0.0, 48.0]], "symbols": "O Mo O O O O Mo O O Mo O O O O Mo O O Mo O O O O Mo O O Mo O O O O Mo O O Mo O O O O Mo O O Mo O O O O Mo O Zr Ge Ge Zr Zr Ge Ge Zr Zr Ge Ge Zr Zr Ge Ge Zr Zr Ge Ge Zr", "substrate_atoms": 48, "positions_from_the_learned_potential_A": [[-2.77, 0.11, 7.29], [-2.77, 0.28, 8.94], [-2.77, 2.02, 9.16], [-0.93, 3.89, 9.48], [-2.77, 0.0, 11.32], [-0.93, 1.88, 11.62], [-0.92, 3.61, 11.85], [-0.92, 3.77, 13.51], [-2.77, 1.82, 14.11], [-2.77, 1.65, 15.77], [-2.77, 3.82, 16.0], [-0.92, 1.95, 16.3], [-2.77, 1.95, 18.13], [-0.92, 0.08, 18.43], [-0.92, 2.25, 18.66], [-0.92, 2.08, 20.32], [-2.77, 0.13, 20.92], [-2.8, 0.26, 22.57], [-2.76, 2.0, 22.86], [-0.94, 3.88, 23.25], [-2.87, 3.83, 25.24], [-0.96, 1.8, 25.23], [-0.96, 3.52, 25.28], [-0.74, 3.81, 27.09], [-6.45, 0.11, 7.29], [-6.45, 0.28, 8.94], [-6.46, 2.02, 9.16], [-4.61, 3.89, 9.48], [-6.46, 0.0, 11.32], [-4.61, 1.88, 11.62], [-4.61, 3.61, 11.85], [-4.61, 3.77, 13.51], [-6.45, 1.82, 14.11], [-6.45, 1.65, 15.77], [-6.45, 3.82, 16.0], [-4.61, 1.95, 16.3], [-6.45, 1.95, 18.13], [-4.61, 0.08, 18.43], [-4.61, 2.25, 18.66], [-4.61, 2.08, 20.32], [-6.45, 0.13, 20.92], [-6.41, 0.27, 22.57], [-6.47, 2.0, 22.85], [-4.61, 3.89, 23.12], [-6.4, 3.83, 25.1], [-4.65, 1.86, 25.72], [-4.68, 3.63, 25.83], [-4.84, 3.78, 27.58], [-4.84, 3.83, 40.65], [-6.74, 1.88, 40.71], [-2.94, 1.88, 40.16], [-1.01, 3.83, 39.59], [-5.67, 1.88, 38.13], [-3.65, 3.83, 38.09], [-0.01, 3.83, 37.04], [-2.01, 1.88, 36.93], [-4.69, 3.83, 35.51], [-6.69, 1.87, 35.38], [-3.0, 1.87, 34.37], [-1.0, 3.82, 34.24], [-5.68, 1.86, 32.82], [-3.73, 3.81, 32.58], [-7.34, 3.82, 31.7], [-1.97, 1.86, 31.67], [-4.61, 3.81, 29.77], [-6.65, 1.86, 30.01], [-2.91, 1.86, 29.07], [-1.05, 3.82, 28.98]], "relaxed_positions_A": [[-2.77, 0.11, 7.29], [-2.77, 0.28, 8.94], [-2.77, 2.02, 9.16], [-0.93, 3.89, 9.48], [-2.77, 0.0, 11.32], [-0.93, 1.88, 11.62], [-0.92, 3.61, 11.85], [-0.92, 3.77, 13.51], [-2.77, 1.82, 14.11], [-2.77, 1.65, 15.77], [-2.77, 3.82, 16.0], [-0.92, 1.95, 16.3], [-2.77, 1.95, 18.13], [-0.92, 0.08, 18.43], [-0.92, 2.25, 18.66], [-0.92, 2.08, 20.32], [-2.77, 0.13, 20.92], [-2.79, 0.28, 22.57], [-2.74, 2.04, 22.81], [-0.93, 3.94, 23.23], [-2.84, 3.91, 25.11], [-0.97, 1.95, 25.28], [-0.95, 3.74, 25.28], [-0.47, 3.92, 27.03], [-6.45, 0.11, 7.29], [-6.45, 0.28, 8.94], [-6.46, 2.02, 9.16], [-4.61, 3.89, 9.48], [-6.46, 0.0, 11.32], [-4.61, 1.88, 11.62], [-4.61, 3.61, 11.85], [-4.61, 3.77, 13.51], [-6.45, 1.82, 14.11], [-6.45, 1.65, 15.77], [-6.45, 3.82, 16.0], [-4.61, 1.95, 16.3], [-6.45, 1.95, 18.13], [-4.61, 0.08, 18.43], [-4.61, 2.25, 18.66], [-4.61, 2.08, 20.32], [-6.45, 0.13, 20.92], [-6.42, 0.28, 22.58], [-6.46, 2.04, 22.79], [-4.59, 3.95, 23.13], [-6.4, 3.9, 24.86], [-4.65, 1.94, 25.55], [-4.69, 3.74, 25.64], [-4.85, 3.85, 27.4], [-4.72, 3.89, 40.53], [-6.62, 1.94, 40.6], [-2.82, 1.94, 40.04], [-0.89, 3.89, 39.48], [-5.55, 1.94, 38.02], [-3.53, 3.89, 37.98], [0.11, 3.89, 36.92], [-1.89, 1.94, 36.81], [-4.57, 3.89, 35.39], [-6.57, 1.93, 35.27], [-2.89, 1.93, 34.25], [-0.88, 3.88, 34.13], [-5.56, 1.92, 32.7], [-3.62, 3.87, 32.4], [-7.21, 3.87, 31.59], [-1.84, 1.91, 31.55], [-4.58, 3.87, 29.55], [-6.58, 1.92, 29.84], [-2.85, 1.92, 28.95], [-1.01, 3.87, 28.89]], "largest_force_eV_per_A": 0.059}, "notes_on_the_results": {"warnings": ["The Fermi level has reached r²SCAN's own conduction band, whose carriers hold it back, so the barriers are less sure. The edges are read just behind the relaxed atoms."]}, "run_times": ["structure search with the learned potential PET-MAD and D3 (68 atoms): 154 s on 16 vCPUs (AMD EPYC).", "r²SCAN+rVV10 potentials and edges of a bulk crystal in our DFT code (16 atoms): 6 s on 16 vCPUs (AMD EPYC).", "HSE06 band edges of a bulk crystal in our DFT code (16 atoms): 13 s on 16 vCPUs (Intel Xeon).", "r²SCAN+rVV10 relaxation of a slab in our DFT code, 3 runs (20 to 68 atoms): 56 to 573 s each on 16 vCPUs (Intel Xeon).", "r²SCAN+rVV10 single point of a slab in our DFT code, 3 runs (20 to 68 atoms): 34 to 150 s each on 16 vCPUs (Intel Xeon)."]}